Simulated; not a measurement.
{"material": "Fm-3m Cu(100) on Fm-3m ScN(100)", "family": "metals on semiconductors and insulators", "design": {"substrate": "ScN", "film": "Cu", "fit": 1}, "method": "One abrupt interface between two stoichiometric slabs in vacuum, at 0 K, with the film strained to the substrate. Indices are on the axes of each space group's standard setting. Each crystal was relaxed beforehand in r²SCAN+rVV10 in VASP. The learned potential PET-MAD ranked its faces and endings, and with D3 chose the arrangement, and but for magnetic metals and some other magnets set the film's thinning and inner displacements and each slab's far face, which DFT holds as they are. r²SCAN+rVV10 in our DFT code (PAW, 480 eV, dipole correction) relaxed up to 6 Å on each side of the interface, and the same atoms of each slab alone, for up to three pairs of endings. The values are those of the pair with the highest work of separation less the cost of its two cuts, which is the potential's less what the bare slabs gain in DFT. Band edges are those of the unstrained bulk crystals in HSE06, plus any spin–orbit shift from r²SCAN in VASP, lined up by the atoms' potentials in each slab's middle, and followed to the interface along any field there.", "check_against_measurements": {"summary": "The barriers were compared with published measurements on 249 pairs, whatever face was measured and with a pair's two barriers related by its measured gap, and were 0.45 eV off for electrons and 0.53 for holes (root mean square), with the largest misses on wide gaps. Their differences between two substrates under one metal beat predicting none, though for electrons only narrowly without the gaps of over 5 eV, but those between two metals on one substrate didn't: they were 0.44 eV off against 0.38, though 70% of those measured at 0.2 eV or more had the right sign. The works were compared with those of 62 pairs, mostly from liquid drops on ceramics or glass and then raised by 28% (the median by which the solid metals' calculated surface energies exceed their liquids' measured surface tensions), and were 0.76 J/m² too high on average, most of all on nitrides, SiC and diamond, and their differences were worse than predicting none (1.04 against 0.54 J/m²). The dipole is unchecked. Where two metals' barriers were calculated to differ by 0.65 eV or more, the measured difference was typically a third of that, so a ranking of metals is the calculation's, and may not hold in real contacts. The 25 electron barriers that were calculated at 0.6 eV or less, with 1.5 eV or more for holes, were 0.5 eV too low on average. About a fifth of the library was added after this comparison: most of its magnets, ordered alloys and semimetals, every crystal of over 24 atoms, and those with Pr, Nd or a noble gas. Eleven electron barriers with those metals, seven of them Cr's, were then 0.77 eV off, or 0.43 without Cr on BN, which was 2.2 eV too low. Three more were stopped unfinished.", "properties": {"electron barrier": {"bar": "missed, with an error in a change of substrate of 0.63 eV, against a bar of 0.40 and 1.31 for predicting no change", "least_change_taken_as_resolved": "0.65 eV"}, "hole barrier": {"bar": "missed, with an error in a change of substrate of 0.80 eV, against a bar of 0.40 and 1.71 for predicting no change", "least_change_taken_as_resolved": "0.8 eV"}}, "failed": {"a barrier's change between two metals on one substrate": "an error of 0.44 eV, against a bar of 0.40 and 0.38 for predicting no change", "work of separation": "an error in a change of 1.04 J/m², against a bar of 0.45 and 0.54 for predicting no change"}}, "warnings": ["Nothing tests how far the two crystals would react in time, or whether this interface could be grown. Other faces, endings or oxygen contents can give very different values."], "caution": "Some of these results are doubtful; see the notes after them.", "substrate": {"formula": "ScN", "space_group": "Fm-3m", "lattice_lengths_A": [4.503, 4.503, 4.503], "face": "(100)", "cells_in_the_ending": 1, "outer_planes_before_relaxing": "ScN, ScN at 2.3 Å", "on_the_relaxed_bare_face": "each element's outermost atom lies at a depth of 0.0 Å for N and 0.0 Å for Sc", "hse06_gap_eV": 0.92, "r2scan_rvv10_gap_without_spin_orbit_coupling_eV": 0.32, "spin_orbit_coupling_included": false, "bare_ionisation_energy_eV": 4.23, "bare_electron_affinity_eV": 3.3}, "film": {"formula": "Cu", "space_group": "Fm-3m", "lattice_lengths_A": [3.569, 3.569, 3.569], "face": "(100)", "cells_in_the_ending": 1, "outer_planes_before_relaxing": "Cu, Cu at 1.8 Å", "note": "The lattice lengths are the unstrained crystal's, and the bare levels the strained film's.", "bare_work_function_eV": 4.68}, "fit": "8 cells of Cu(100) on 5 of ScN(100), with [010] along [01-3], in 50.7 Å² and 156 atoms; the film is strained by −0.3% and −0.3% in the plane and +0.4% along its normal", "values": {"electron_barrier_eV": 0.07, "hole_barrier_eV": 0.86, "work_of_separation_J_per_m2": 1.57, "shortest_distance_across_A": 2.05, "interface_dipole_eV": 1.31}, "standard_errors": {"electron_barrier_eV": 0.2, "hole_barrier_eV": 0.2, "interface_dipole_eV": 0.2}, "definitions": {"electron_barrier_eV": "The substrate's conduction edge less the Fermi level.", "hole_barrier_eV": "The Fermi level less the substrate's valence edge.", "work_of_separation_J_per_m2": "The energy to part the interface into two relaxed slabs, with the film still strained.", "shortest_distance_across_A": "The shortest distance between an atom of the substrate and one of the film.", "interface_dipole_eV": "How far joining raises the film's levels against the substrate's, from where a common vacuum level puts them.", "standard_errors": "Rough allowances for tied endings, a field in a slab, charge in r²SCAN's bands or a semimetal's gap on the k-mesh. They aren't statistical, and leave out the method's own error."}, "search": ["the learned potential PET-MAD, with D3's dispersion, relaxed 32 placings, and has a work of separation of 1.97 J/m² for this one", "ScN ends, before relaxing and in one cell of its face, in ScN, ScN at 2.3 Å"], "other_endings": [], "bonding": "shortest distance across 2.05 Å (Cu–N, the film's atom first); contacts within 1.17 times their covalent radii and 0.7 Å of both atoms' shortest: Cu–N 7.9 per nm² at 2.05 Å, Cu–Sc 7.9 per nm² at 2.71 Å", "structure": {"cell_A": [[3.184, 6.369, 0.0], [-6.369, 3.184, 0.0], [0.0, 0.0, 46.08]], "symbols": "Sc N Sc N Sc N Sc N Sc N Sc N Sc N Sc N Sc N Sc N Sc N Sc N Sc N Sc N Sc N Sc N Sc N Sc N Sc N Sc N Sc N Sc N Sc N Sc N Sc N Sc N Sc N Sc N Sc N Sc N Sc N Sc N Sc N Sc N Sc N Sc N Sc N Sc N Sc N Sc N Sc N Sc N Sc N Sc N Sc N Sc N Sc N Sc N Sc N Sc N Cu Cu Cu Cu Cu Cu Cu Cu Cu Cu Cu Cu Cu Cu Cu Cu Cu Cu Cu Cu Cu Cu Cu Cu Cu Cu Cu Cu Cu Cu Cu Cu Cu Cu Cu Cu Cu Cu Cu Cu Cu Cu Cu Cu Cu Cu Cu Cu Cu Cu Cu Cu Cu Cu Cu Cu", "substrate_atoms": 100, "positions_from_the_learned_potential_A": [[-1.59, 4.78, 6.56], [-3.18, 3.18, 6.53], [-3.18, 3.18, 8.73], [-1.59, 4.78, 8.72], [-1.59, 4.78, 10.95], [-3.18, 3.18, 10.95], [-3.18, 3.18, 13.2], [-1.59, 4.78, 13.2], [-1.59, 4.78, 15.46], [-3.18, 3.18, 15.46], [-3.18, 3.18, 17.71], [-1.59, 4.78, 17.71], [-1.59, 4.78, 19.96], [-3.18, 3.18, 19.96], [-3.18, 3.18, 22.17], [-1.59, 4.78, 22.18], [-1.6, 4.77, 24.39], [-3.18, 3.18, 24.42], [-3.18, 3.16, 26.59], [-1.6, 4.75, 26.62], [-1.59, 7.96, 6.56], [-3.18, 6.37, 6.53], [-3.18, 6.37, 8.73], [-1.59, 7.96, 8.72], [-1.59, 7.96, 10.95], [-3.18, 6.37, 10.95], [-3.18, 6.37, 13.2], [-1.59, 7.96, 13.2], [-1.59, 7.96, 15.46], [-3.18, 6.37, 15.46], [-3.18, 6.37, 17.71], [-1.59, 7.96, 17.71], [-1.59, 7.96, 19.96], [-3.18, 6.37, 19.96], [-3.18, 6.37, 22.17], [-1.59, 7.96, 22.17], [-1.59, 7.96, 24.39], [-3.19, 6.37, 24.42], [-3.19, 6.39, 26.58], [-1.59, 7.96, 26.55], [-4.78, 4.78, 6.56], [-3.18, 9.55, 6.53], [-6.37, 3.18, 8.73], [-4.78, 4.78, 8.72], [-4.78, 4.78, 10.95], [0.0, 0.0, 10.95], [-6.37, 3.18, 13.2], [-4.78, 4.78, 13.2], [-4.78, 4.78, 15.46], [-6.37, 3.18, 15.46], [-6.37, 3.18, 17.71], [-4.78, 4.78, 17.71], [-4.78, 4.78, 19.96], [-6.37, 3.18, 19.96], [-6.37, 3.19, 22.17], [-4.78, 4.78, 22.18], [-4.77, 4.78, 24.39], [-0.0, 0.01, 24.41], [-6.34, 3.19, 26.58], [-4.77, 4.8, 26.62], [1.59, 4.78, 6.56], [0.0, 3.18, 6.53], [0.0, 3.18, 8.73], [1.59, 4.78, 8.72], [1.59, 4.78, 10.95], [0.0, 3.18, 10.95], [0.0, 3.18, 13.2], [1.59, 4.78, 13.2], [1.59, 4.78, 15.46], [0.0, 3.18, 15.46], [0.0, 3.18, 17.71], [1.59, 4.78, 17.71], [1.59, 4.78, 19.96], [0.0, 3.18, 19.96], [-0.0, 3.18, 22.17], [1.59, 4.78, 22.18], [1.59, 4.78, 24.39], [0.0, 3.18, 24.4], [-0.0, 3.19, 26.55], [1.57, 4.79, 26.62], [-1.59, 1.59, 6.56], [0.0, 6.37, 6.53], [0.0, 6.37, 8.73], [-1.59, 1.59, 8.72], [-1.59, 1.59, 10.95], [0.0, 6.37, 10.95], [0.0, 6.37, 13.2], [-1.59, 1.59, 13.2], [-1.59, 1.59, 15.46], [0.0, 6.37, 15.46], [0.0, 6.37, 17.71], [-1.59, 1.59, 17.71], [-1.59, 1.59, 19.96], [0.0, 6.37, 19.96], [-0.0, 6.37, 22.17], [-1.59, 1.59, 22.18], [-1.59, 1.59, 24.39], [0.0, 6.36, 24.41], [-0.02, 6.37, 26.59], [-1.56, 1.58, 26.62], [-1.58, 3.98, 39.55], [0.01, 3.19, 37.82], [-1.58, 3.99, 36.04], [0.01, 3.19, 34.28], [-1.56, 3.97, 32.52], [0.01, 3.19, 30.42], [-1.52, 4.34, 28.66], [0.01, 7.17, 39.55], [1.6, 6.37, 37.82], [0.01, 7.17, 36.04], [1.61, 6.37, 34.28], [0.04, 7.16, 32.52], [1.6, 6.37, 30.72], [-0.11, 7.08, 29.19], [-0.78, 1.6, 39.55], [-5.56, 3.98, 37.82], [-0.78, 1.6, 36.04], [-5.56, 3.98, 34.28], [-0.77, 1.61, 32.52], [-5.57, 4.09, 30.76], [-1.15, 1.67, 28.66], [-4.77, 5.58, 39.55], [-3.17, 4.78, 37.82], [-4.76, 5.58, 36.04], [-3.17, 4.78, 34.28], [-4.78, 5.59, 32.52], [-3.17, 4.78, 30.73], [-4.85, 5.21, 28.65], [0.81, 4.78, 39.55], [-3.97, 7.17, 37.82], [0.81, 4.78, 36.04], [-3.97, 7.17, 34.28], [0.79, 4.76, 32.52], [-4.08, 7.16, 30.76], [1.17, 4.71, 28.66], [-3.17, 8.76, 39.55], [-1.58, 7.96, 37.82], [-3.17, 8.76, 36.04], [-1.58, 7.96, 34.28], [-3.2, 8.77, 32.53], [-1.58, 7.97, 30.91], [-3.05, 8.86, 29.18], [-3.97, 3.19, 39.55], [-2.38, 2.39, 37.82], [-3.97, 3.19, 36.04], [-2.38, 2.39, 34.28], [-3.96, 3.21, 32.52], [-2.27, 2.4, 30.76], [-3.87, 3.08, 29.19], [-2.38, 6.37, 39.55], [-0.78, 5.58, 37.82], [-2.38, 6.37, 36.04], [-0.78, 5.58, 34.28], [-2.39, 6.35, 32.53], [-0.77, 5.47, 30.76], [-2.48, 6.49, 29.19]], "relaxed_positions_A": [[-1.59, 4.78, 6.56], [-3.18, 3.18, 6.53], [-3.18, 3.18, 8.73], [-1.59, 4.78, 8.72], [-1.59, 4.78, 10.95], [-3.18, 3.18, 10.95], [-3.18, 3.18, 13.2], [-1.59, 4.78, 13.2], [-1.59, 4.78, 15.46], [-3.18, 3.18, 15.46], [-3.18, 3.18, 17.71], [-1.59, 4.78, 17.71], [-1.59, 4.78, 19.96], [-3.18, 3.18, 19.96], [-3.18, 3.18, 22.19], [-1.59, 4.78, 22.2], [-1.6, 4.77, 24.43], [-3.18, 3.19, 24.44], [-3.19, 3.16, 26.64], [-1.59, 4.75, 26.64], [-1.59, 7.96, 6.56], [-3.18, 6.37, 6.53], [-3.18, 6.37, 8.73], [-1.59, 7.96, 8.72], [-1.59, 7.96, 10.95], [-3.18, 6.37, 10.95], [-3.18, 6.37, 13.2], [-1.59, 7.96, 13.2], [-1.59, 7.96, 15.46], [-3.18, 6.37, 15.46], [-3.18, 6.37, 17.71], [-1.59, 7.96, 17.71], [-1.59, 7.96, 19.96], [-3.18, 6.37, 19.96], [-3.19, 6.37, 22.19], [-1.59, 7.96, 22.18], [-1.59, 7.96, 24.42], [-3.19, 6.36, 24.44], [-3.18, 6.39, 26.64], [-1.59, 7.96, 26.55], [-4.78, 4.78, 6.56], [-3.18, 9.55, 6.53], [-6.37, 3.18, 8.73], [-4.78, 4.78, 8.72], [-4.78, 4.78, 10.95], [0.0, 0.0, 10.95], [-6.37, 3.18, 13.2], [-4.78, 4.78, 13.2], [-4.78, 4.78, 15.46], [-6.37, 3.18, 15.46], [-6.37, 3.18, 17.71], [-4.78, 4.78, 17.71], [-4.78, 4.78, 19.96], [-6.37, 3.18, 19.96], [-6.37, 3.19, 22.19], [-4.78, 4.78, 22.2], [-4.77, 4.78, 24.43], [-0.0, 0.0, 24.44], [-6.34, 3.18, 26.64], [-4.77, 4.8, 26.64], [1.59, 4.78, 6.56], [0.0, 3.18, 6.53], [0.0, 3.18, 8.73], [1.59, 4.78, 8.72], [1.59, 4.78, 10.95], [0.0, 3.18, 10.95], [0.0, 3.18, 13.2], [1.59, 4.78, 13.2], [1.59, 4.78, 15.46], [0.0, 3.18, 15.46], [0.0, 3.18, 17.71], [1.59, 4.78, 17.71], [1.59, 4.78, 19.96], [0.0, 3.18, 19.96], [0.0, 3.18, 22.19], [1.59, 4.78, 22.2], [1.59, 4.78, 24.43], [0.0, 3.18, 24.43], [0.0, 3.19, 26.6], [1.57, 4.78, 26.64], [-1.59, 1.59, 6.56], [0.0, 6.37, 6.53], [0.0, 6.37, 8.73], [-1.59, 1.59, 8.72], [-1.59, 1.59, 10.95], [0.0, 6.37, 10.95], [0.0, 6.37, 13.2], [-1.59, 1.59, 13.2], [-1.59, 1.59, 15.46], [0.0, 6.37, 15.46], [0.0, 6.37, 17.71], [-1.59, 1.59, 17.71], [-1.59, 1.59, 19.96], [0.0, 6.37, 19.96], [-0.0, 6.37, 22.19], [-1.59, 1.59, 22.2], [-1.59, 1.58, 24.43], [0.01, 6.36, 24.44], [-0.02, 6.38, 26.64], [-1.57, 1.59, 26.64], [-1.58, 3.98, 39.68], [0.01, 3.19, 37.95], [-1.58, 3.99, 36.17], [0.01, 3.19, 34.41], [-1.56, 3.97, 32.63], [0.01, 3.19, 30.31], [-1.5, 4.43, 28.66], [0.01, 7.17, 39.68], [1.6, 6.37, 37.95], [0.01, 7.17, 36.17], [1.6, 6.37, 34.41], [0.04, 7.15, 32.62], [1.6, 6.37, 30.79], [-0.14, 7.02, 29.27], [-0.79, 1.6, 39.68], [-5.56, 3.98, 37.95], [-0.79, 1.6, 36.17], [-5.56, 3.98, 34.41], [-0.77, 1.61, 32.63], [-5.56, 4.12, 30.85], [-1.24, 1.69, 28.66], [-4.77, 5.58, 39.68], [-3.18, 4.78, 37.95], [-4.77, 5.58, 36.17], [-3.17, 4.78, 34.41], [-4.78, 5.59, 32.63], [-3.18, 4.78, 30.8], [-4.86, 5.13, 28.66], [0.8, 4.78, 39.68], [-3.97, 7.17, 37.95], [0.81, 4.78, 36.17], [-3.97, 7.17, 34.41], [0.79, 4.76, 32.63], [-4.1, 7.17, 30.85], [1.25, 4.69, 28.66], [-3.18, 8.76, 39.68], [-1.58, 7.96, 37.95], [-3.17, 8.76, 36.17], [-1.58, 7.96, 34.41], [-3.2, 8.78, 32.62], [-1.58, 7.96, 30.99], [-3.03, 8.91, 29.27], [-3.97, 3.19, 39.68], [-2.38, 2.39, 37.95], [-3.97, 3.19, 36.17], [-2.38, 2.39, 34.41], [-3.96, 3.21, 32.62], [-2.25, 2.39, 30.85], [-3.82, 3.05, 29.27], [-2.38, 6.37, 39.68], [-0.79, 5.58, 37.95], [-2.38, 6.37, 36.17], [-0.79, 5.58, 34.41], [-2.39, 6.35, 32.62], [-0.79, 5.44, 30.85], [-2.53, 6.52, 29.27]], "largest_force_eV_per_A": 0.03}, "notes_on_the_results": {"known_limit": "Against measurements of liquid metals on crystals with a gap, this method's works of separation did worse than predicting no change. They are those of ideal, clean faces, and can be many times the measured ones, above all on diamond, SiC and nitrides. Our DFT code often warns that a k-mesh, which is shifted off Γ, lacks the crystal's symmetry. For 107 bulk crystals with that warning, the HSE06 gaps were within 0.1 eV of VASP's. Its effect on the slabs is untested. ", "warnings": ["The Fermi level has reached r²SCAN's own conduction band, whose carriers hold it back, so the barriers are less sure. The edges are read just behind the relaxed atoms."]}, "run_times": ["structure search with the learned potential PET-MAD and D3 (156 atoms): 230 s on 16 vCPUs (Intel Xeon).", "r²SCAN+rVV10 potentials and edges of a bulk crystal in our DFT code (2 atoms): 3 s on 16 vCPUs (AMD EPYC).", "HSE06 band edges of a bulk crystal in our DFT code (2 atoms): 4 s on 16 vCPUs (AMD EPYC).", "r²SCAN+rVV10 relaxation of a slab in our DFT code, 3 runs (56 to 156 atoms): 78 to 416 s each on 16 vCPUs (Intel Xeon).", "r²SCAN+rVV10 single point of a slab in our DFT code (156 atoms): 768 s on 60 vCPUs (Intel Xeon).", "r²SCAN+rVV10 single point of a slab in our DFT code, 2 runs (56 to 100 atoms): 178 to 248 s each on 16 vCPUs (Intel Xeon)."]}